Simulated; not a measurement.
{"formula": "Sc5TiAu4", "space_group": "P4/mmm", "property": "magnetic ground state among collinear orders", "method": {"name": "r²SCAN", "program": "dft", "known_error": "On metals with no moment on V to Ni or in an f shell in our tests, it told rightly whether a magnet has a net moment or is an antiferromagnet in 4 of 7, gave moments to 7 of 18 that have no magnetic order, and made weak magnets' moments several times too large. Its competing phases and elements may have used any of our builds. Put on one zero, their energies agreed within 0.13 meV per atom in nine of ten, but about one magnetic run in fifty ended in another state."}, "notes": ["The moments are spins alone, and a site's is that within a sphere whose radius is about 0.4 of its atom's shortest bond.", "The values with spin–orbit coupling rest on a further run, with no atom moved and the spins started along c. All the others leave it out.", "r²SCAN can give a metal moments that are too large, or that the real one lacks, and can choose the wrong order."], "caution": "Some of these results are doubtful; see the notes after them.", "values": {"magnetic_order": "antiferromagnetic", "kind_of_order_is_decided_in_this_method": true, "net_moment_μB_per_formula_unit": 0.0, "site_moments_μB": {"Ti": [1.36, -1.36]}, "with_spin_orbit": {"sizes_of_spin_moments_μB": {"Ti": 1.35}}, "without_it_on_the_same_k_points": {"sizes_of_spin_moments_μB": {"Ti": 1.36}}, "list_of_orders": [{"order": "the ground state's order (spins opposed in all of the Ti–Ti pairs at 3.36 Å and half at 17.53 Å)", "energy_meV_per_magnetic_atom": -179}, {"order": "spins opposed in all of the Ti–Ti pairs at 3.36 Å and none at 17.53 Å", "energy_meV_per_magnetic_atom": -175}, {"order": "spins opposed in half of the Ti–Ti pairs at 3.36 Å and none at 17.53 Å", "energy_meV_per_magnetic_atom": -86}, {"order": "parallel spins", "energy_meV_per_magnetic_atom": 0}]}, "structure": {"cell": {"a": 3.357, "c": 17.533}, "sites": [["Sc", "1a", 0, 0, 0], ["Sc", "2g", 0, 0, 0.1952], ["Sc", "2g", 0, 0, 0.3907], ["Ti", "1d", 0.5, 0.5, 0.5], ["Au", "2h", 0.5, 0.5, 0.0981], ["Au", "2h", 0.5, 0.5, 0.2941]], "relaxed_in": "r²SCAN", "starting_structure": "a guess, made by putting other elements into a known structure and scaling its cell"}, "ground_state": {"method": "r²SCAN", "program": "dft", "energy_above_hull_meV_per_atom": 76}, "notes_on_the_results": {"notes": ["By their coarse meshes of k-points, the list's energies can be several meV off.", "Spins are opposed in all of the Ti–Ti pairs at 3.36 Å and in none at 4.75 Å.", "This is the lowest state found from 14 collinear starts. The list's distances and energies, per Ti, are from rougher runs with fewer k-points, on one structure close to the final one. With the two compared states relaxed and with the full k-points, this state lies 134 meV per Ti below parallel spins."]}}